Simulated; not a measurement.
{"film": "amorphous InGaZnO₄ (cooled at 3 K/ps)", "defect": "an added N₂ molecule", "series": "N₂ molecules in amorphous InGaZnO₄ (cooled at 3 K/ps), from site to site", "method": "Plane-wave PAW DFT in our DFT code, at the one k-point (¼, ¼, ¼) and at the film's own fixed lattice. r²SCAN found the structures, with the middle of a smooth cutoff at 330 eV in the searches and then at 540 eV. HSE06, DD-PBE0 and HISS are single points at those structures, at 510 eV. DD-PBE0 has 1/ε∞ = 0.275 of exact exchange, by the film's calculated ε∞, and HISS is a double range-separated hybrid. An even number of electrons was relaxed without spin, and then tested for a lower magnetic state in r²SCAN, but not in the hybrids. \"HSE06, relaxed\" is no single point, but has each structure converged again in HSE06. At each charge DFT relaxed starting structures about the site. Where a first round of those gave a form of the wanted sort, with an even number of electrons, a learned potential proposed more. The lowest form of that sort was taken, which needn't be the lowest in the cell. Where hops were searched, it then settled, step by step, into any lower minimum that it reaches with its charge kept, either over less than 0.2 eV or, if that minimum is no hop away, by a way no higher than its lowest hop. The film wasn't annealed about it. Only whole, neutral N₂ was searched. The first starts lay within about 3.5 Å of the chosen O, and were followed wherever they relaxed to. No dispersion correction was added, which would lower a molecule's energy in the film. Its turning and rattling are treated as harmonic vibrations, which is crude in a wide void. A formation energy counts from the free molecule at rest. The edges are from a 2×2×2 mesh through Γ. Electrons that spread over more than a quarter of the atoms are the band's, and give no value. Atoms' charges and spins, lengths and harmonic wavenumbers are r²SCAN's, the last with all but the defect's own atoms held. A free energy adds the ideal gases, those atoms' modes and an O₂'s spin states, less the chosen O's three modes for each O of the film that those atoms include or replace, and no other change in the film's vibrations or edges. To see whether the glass itself had relaxed, each of r²SCAN's forms was undone and relaxed, which can miss a gain. A form one hop away wasn't, and may include one. It's the end of a hop that was recorded, and others may end lower. In, Ga and Zn count as bonded to O, F or N within 2.65, 2.35 and 2.5 Å, and to Cl within 0.35 more. Two anions are bonded within 2.1 Å, or 2.3 with Cl. A metal's count of O leaves out an added O₂. Its bond to O is broken or made if it passes that length by 0.15 Å on both sides. Coordinates are in Å from the middle of the defect's anions, or from the O that has most of a lone hole, as are a form's distances to the chosen site and to other forms. The film's change leaves out any atom that is added or taken out, with its bonds.", "film's_making": "The film is modelled by 8 cubic, periodic and stoichiometric cells of 168 atoms, with no surface and no hydrogen of their own. A learned potential cooled each from a melt, at 3 K/ps from 1,900 to 700 K, at no pressure. r²SCAN relaxed the cells to zero pressure, though a cube keeps a shear stress of about 1 GPa, and aged them: it put a vacancy (neutral, and +2) or a proton at each O, or a hydride beside each metal atom, relaxed, undid that and relaxed again, and kept any form that was over 0.04 eV lower with no O–O or metal–metal bond. A wider search can still find lower ones. A sputtered or ALD film isn't made so, and its structure may differ.", "known_errors": "At 30 sites of ten such defects in three compositions, r²SCAN's search was repeated with up to twice the starts and other random shakes. Of their 55 forms, 51 kept their energy within 0.05 eV. The other four differed by 0.3 to 0.5 eV (20 to 35% of r²SCAN's mean gap), two each way, so a search can miss a lower form. In cells four times as large, relaxed again in r²SCAN at the lower cutoff and with no new search, 55 formation energies moved by 0.13 eV, and 39 levels by 0.12 (root mean squares; both about 9% of that gap). Those of charged added O, of two holes and of two trapped electrons moved by up to 0.5. At the same structures, 16 r²SCAN levels differed in VASP by 0.04 eV, and 47 formation energies by 0.08 (root mean squares; 3 and 6% of that gap).", "lab_check": "No energy or level of this defect in an amorphous film was compared with a measurement, so those and their trends with composition are unchecked.", "cell": {"atoms": "In24 Ga24 Zn24 O96", "side_Å": 12.95, "film's_density_g/cm³": 5.88}, "site": "cell 2, site 127, an O that was chosen beside its cell's widest void", "cell's_gap_eV": {"r²SCAN": 1.56, "HSE06": 2.73, "DD-PBE0": 3.67, "HISS": 3.66, "HSE06, relaxed": 2.78}, "charges": [{"charge": "0", "starting_structures": "27", "it_is": "an N₂ molecule", "bonds": ["N–N at 1.093 Å"], "its_anions": [{"atom": "N", "its_metals_(and_how_many_O_each_has)": "none", "Bader_charge_e": -0.04}, {"atom": "N", "its_metals_(and_how_many_O_each_has)": "none", "Bader_charge_e": -0.04}], "from_the_chosen_site_Å": 2.47, "film's_change": {"furthest_move": "Zn by 0.58 Å", "move_over_0.5_Å": "1 Zn", "bonds_broken": "1 Zn–O", "bonds_made": "1 Zn–O"}, "atoms_within_3.5_Å_xyz": "N 0.51 0.02 0.21; N -0.51 -0.02 -0.21; O 0.11 -2.42 -1.14; O -1.85 -0.25 2.02; O 0.91 0.51 -2.58; Ga -1.81 1.56 1.64; Ga 2.26 1.22 -1.56; O 1.58 2.55 -0.31; Zn -0.17 -0.40 3.03; O -0.06 1.69 2.58; Zn -0.41 2.96 -1.06; O 1.90 -0.80 2.53; O -1.56 2.90 0.44; Ga -2.85 0.14 -1.74; Zn 1.72 2.31 1.80; In 0.56 -1.54 -2.98; O 3.36 0.09 -0.66; O -1.56 -0.68 -3.00; O -2.03 1.82 -2.19", "its_own_atoms'_wavenumbers_cm⁻¹": [2395, 238, 208, 175, 139, 95], "formation_energy_eV": {"r²SCAN": 0.76, "HSE06": 1.14, "DD-PBE0": 1.11, "HISS": 1.03, "HSE06, relaxed": 1.15}, "to_add_for_a_free_energy_eV": {"against": "1 bar of N₂", "100 °C": 0.58}}], "note_on_the_runs": "A run of rough relaxations has up to four, with the time of all and the steps of the longest.", "run_times": ["rough r²SCAN relaxations of a search, in our DFT code, 8 runs (168 to 170 atoms): 138 to 984 s each on 4 vCPUs (AMD EPYC, Intel Xeon).", "relaxations with a learned potential, and not DFT (170 atoms): 11 s on one shared H100.", "r²SCAN relaxation and single point, in our DFT code, 2 runs (168 to 170 atoms): 199 to 264 s each on 8 vCPUs (AMD EPYC, Intel Xeon).", "single points in HSE06, DD-PBE0, HISS, with the search for lower states, in our DFT code (170 atoms): 64 s on one H100.", "HSE06 relaxation and single point, in our DFT code (170 atoms): 26 s on one H100.", "r²SCAN force constants by finite differences, in our DFT code, 2 runs (168 to 170 atoms): 197 to 533 s each on 8 vCPUs (AMD EPYC, Intel Xeon).", "the molecule N₂ in each method, with its modes, in our DFT code (2 atoms): 189 s on 8 vCPUs (AMD EPYC).", "rough r²SCAN relaxations of a search, in our DFT code (168 atoms): 53 s on 8 vCPUs (AMD EPYC).", "single points in HSE06, DD-PBE0, HISS, with the search for lower states, in our DFT code (168 atoms): 37 s on one H200.", "HSE06 relaxation and single point, in our DFT code (168 atoms): 25 s on one H200.", "single points in r²SCAN, HSE06, DD-PBE0, HISS, with the search for lower states, in our DFT code (168 atoms): 119 s on one H200.", "single points in HSE06, with the search for lower states, in our DFT code (168 atoms): 41 s on one H200."]}